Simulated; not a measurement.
{"series": "Ordered monolayers: R = 12,12,12-trifluorododecyl; bare α-Al₂O₃(0001); 3.41 molecules per nm²", "what_changes": "the head", "about": "These values are gathered from the members' own records, and the series may have further members that aren't given here. A pair of members is compared in the methods that have both. The methods disagree on it if two put it in opposite orders, each by more than any stated margin, and it's otherwise too close to tell if one is within that margin. Signs are counted likewise. A percentage is null where the mean size is within the margin. Agreement between methods doesn't show that they're right.", "quantities": [{"quantity": "the energy of the equation, per molecule, in eV", "methods_and_checks": ["Plane-wave PAW DFT in VASP 6.6.1, at 0 K with no vibrations. rev-vdW-DF2 relaxed the structures, and r²SCAN+rVV10, optB88-vdW and BEEF-vdW are single points on those. These calculations missed our marks against measured monolayers, as their changes of work function are off by 69 to 87%, mostly too negative, and their energies are unchecked. A second, harder search of 55 random layers found a packing over 0.1 eV lower for 3 of them, by up to 0.3 eV (16%). It moved their changes of work function, which depend strongly on the packing, by about 0.14 eV (12%) on average, and by up to 1.6 eV."], "members": [{"member": "R–COOH → RCOO* + H*", "rev-vdW-DF2": -3.3, "r²SCAN+rVV10": -3.4, "optB88-vdW": -3.85, "BEEF-vdW": -3.11}, {"member": "R–PO(OH)₂ → RPO₃H* + H*", "note": "Protons moved as it relaxed. In each cell the molecules have given 3 to the face, where by the equation they give 2. The values are of the relaxed structure. One of the face's Al has moved by 1.9 Å under the layer, and the values include that change of the face.", "rev-vdW-DF2": -4.58, "r²SCAN+rVV10": -4.79, "optB88-vdW": -5.17, "BEEF-vdW": -4.14}, {"member": "R–SH → RS* + H*", "rev-vdW-DF2": -2.37, "r²SCAN+rVV10": -2.47, "optB88-vdW": -2.87, "BEEF-vdW": -2.1}], "agreement": {"margin": 0.1, "all methods": {"on_each_member's_sign": {"agree": 3, "disagree": 0}, "on_each_pair's_order": {"agree": 3, "disagree": 0}}, "r²SCAN+rVV10 against rev-vdW-DF2": {"on_each_member's_sign": {"agree": 3, "disagree": 0}, "on_each_pair's_order": {"agree": 3, "disagree": 0}, "mean_difference": -0.137, "mean_absolute_difference_as_percent_of_the_mean_size": 4.0, "mean_absolute_difference_in_changes_between_members_as_percent_of_their_mean_size": 5.0}, "optB88-vdW against rev-vdW-DF2": {"on_each_member's_sign": {"agree": 3, "disagree": 0}, "on_each_pair's_order": {"agree": 3, "disagree": 0}, "mean_difference": -0.547, "mean_absolute_difference_as_percent_of_the_mean_size": 16.0, "mean_absolute_difference_in_changes_between_members_as_percent_of_their_mean_size": 4.1}, "BEEF-vdW against rev-vdW-DF2": {"on_each_member's_sign": {"agree": 3, "disagree": 0}, "on_each_pair's_order": {"agree": 3, "disagree": 0}, "mean_difference": 0.3, "mean_absolute_difference_as_percent_of_the_mean_size": 8.8, "mean_absolute_difference_in_changes_between_members_as_percent_of_their_mean_size": 11.3}}}, {"quantity": "the change of work function, in eV", "methods_and_checks": ["Plane-wave PAW DFT in VASP 6.6.1, at 0 K with no vibrations. rev-vdW-DF2 relaxed the structures, and r²SCAN+rVV10, optB88-vdW and BEEF-vdW are single points on those. These calculations missed our marks against measured monolayers, as their changes of work function are off by 69 to 87%, mostly too negative, and their energies are unchecked. A second, harder search of 55 random layers found a packing over 0.1 eV lower for 3 of them, by up to 0.3 eV (16%). It moved their changes of work function, which depend strongly on the packing, by about 0.14 eV (12%) on average, and by up to 1.6 eV."], "members": [{"member": "R–COOH → RCOO* + H*", "rev-vdW-DF2": 0.46, "r²SCAN+rVV10": 0.49, "optB88-vdW": 0.46, "BEEF-vdW": 0.54}, {"member": "R–PO(OH)₂ → RPO₃H* + H*", "note": "Protons moved as it relaxed. In each cell the molecules have given 3 to the face, where by the equation they give 2. The values are of the relaxed structure. One of the face's Al has moved by 1.9 Å under the layer, and the values include that change of the face.", "rev-vdW-DF2": 0.18, "r²SCAN+rVV10": 0.27, "optB88-vdW": 0.18, "BEEF-vdW": 0.27}, {"member": "R–SH → RS* + H*", "rev-vdW-DF2": 2.31, "r²SCAN+rVV10": 2.45, "optB88-vdW": 2.33, "BEEF-vdW": 2.41}], "agreement": {"margin": 0.3, "all methods": {"on_each_member's_sign": {"agree": 2, "disagree": 0, "too_close_to_tell": 1}, "on_each_pair's_order": {"agree": 2, "disagree": 0, "too_close_to_tell": 1}}, "r²SCAN+rVV10 against rev-vdW-DF2": {"on_each_member's_sign": {"agree": 2, "disagree": 0, "too_close_to_tell": 1}, "on_each_pair's_order": {"agree": 2, "disagree": 0, "too_close_to_tell": 1}, "mean_difference": 0.0867, "mean_absolute_difference_as_percent_of_the_mean_size": 8.8, "mean_absolute_difference_in_changes_between_members_as_percent_of_their_mean_size": 5.2}, "optB88-vdW against rev-vdW-DF2": {"on_each_member's_sign": {"agree": 2, "disagree": 0, "too_close_to_tell": 1}, "on_each_pair's_order": {"agree": 2, "disagree": 0, "too_close_to_tell": 1}, "mean_difference": 0.00667, "mean_absolute_difference_as_percent_of_the_mean_size": 0.7, "mean_absolute_difference_in_changes_between_members_as_percent_of_their_mean_size": 0.9}, "BEEF-vdW against rev-vdW-DF2": {"on_each_member's_sign": {"agree": 2, "disagree": 0, "too_close_to_tell": 1}, "on_each_pair's_order": {"agree": 2, "disagree": 0, "too_close_to_tell": 1}, "mean_difference": 0.09, "mean_absolute_difference_as_percent_of_the_mean_size": 9.2, "mean_absolute_difference_in_changes_between_members_as_percent_of_their_mean_size": 0.9}}}]}